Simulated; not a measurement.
{"series": "Thermal ALD from Ti(CH3)Cl3 and AlCl3 and then H2", "what_changes": "the film or its face", "about": "These values are gathered from the members' own records, and the series may have further members that aren't given here. A pair of members is compared in the methods that have both. The methods disagree on it if two put it in opposite orders, each by more than any stated margin, and it's otherwise too close to tell if one is within that margin. Signs are counted likewise. A percentage is null where the mean size is within the margin. Agreement between methods doesn't show that they're right.", "quantities": [{"quantity": "the lowest temperature at which the precursor by itself goes on depositing its metal, or a carbide, nitride, oxide or phosphide of it, in K", "methods_and_checks": ["Our own mean-field simulations of thermal ALD on one face of the film, every 25 °C from 50 to 650 °C, with rate constants from plane-wave DFT: rev-vdW-DF2's structures and vibrations, and each functional's single points. Doses are 10 Pa of the precursor for 2 s and 100 Pa of each co-reactant for 10 s. optB88-vdW is close kin to rev-vdW-DF2, and RPBE has no dispersion, which can give a molecule a false barrier to landing. The model has only the film's own surface and buries free carbon only where a quantity says so, so it can miss the decomposition that ends a real window. It assumes that by-products never return, so that an uphill cycle can run, that a dose of Si or B limits itself, and that just one layer of a compound film can react in a cycle, and mixes freely. It also assumes that H and a co-reactant's own species don't crowd the precursor's, though in DFT's layers they do. Many windows rest on that, so a note gives rev-vdW-DF2's value with shared crowding where it differs. Each cycle has its own list of steps, whose choice can change a carbon-bearing precursor's growth hundreds of times, and decide whether there is any. A full layer can jam, since a step's products need their whole size in it, which can give a false lack of growth. Growth can be very sensitive to those sizes: making one residue 7% smaller cut one cycle's a hundredfold, and giving fragments that differ only in H their own sizes, in place of one, moved some onsets by over 200 K, in several functionals alike. Growth counts as the film's where it's near its composition, the precursor doesn't go on depositing with its residues, and no one foreign solid stays favoured, with over one atom a nm² of its foreign elements on the face, through all the doses (in unlimited growth, the precursor's) of the last cycle, or of most of the last ones where they swing. One usually is after some dose, so a real film may be impure. Growth doesn't count as self-limited where a longer dose of the precursor, or of a co-reactant with Al or Zn, was found to raise the deposit steeply, to several layers. All four functionals put every checked deposition from a halide, a carbonyl or RuO4 too far uphill, by about half of its enthalpy's mean size, so a lack of growth, or etching, may be false even where they agree. This model missed our pass mark against published processes (70% of each outcome right, and temperatures within 50 K, better than guessing their median and 75% in order). So did an earlier version, whose cases guided its changes. It ran at its own doses, on flat faces, and is fitted to no case, but wasn't built blind to any. Growth counted, self-limited or not, at any temperature that the paper tried, unless one foreign solid stayed favoured. The figures are rev-vdW-DF2's. Its new cases are too few for a pass. Of 6 processes that grew the metal, it grew it in 3, but all of those are just old cases with one more dose. In 6 that grew an oxide or a nitride, it grew no metal, but nothing else either. For 7 precursors, its temperatures of decomposition were a mean 219 K from the published ones (42% of the absolute temperature; +162 K with its sign), or 120 K (23%; +40 K) if their carbon can become graphite, against 85 K for guessing their median. Many of the published ones are only upper bounds, and one is disputed. On the old cases, which are no test of the changes, it grew the metal in 19 of the 24 that did (RPBE in 4, and rev-vdW-DF2 in 2 if every adsorbate crowds every other), and wrongly in 3 of the 11 that didn't. It was off by 78 K (16%; +58 K) in 18 lowest reported temperatures of growth, against 47 K for guessing, and by 267 K (50%; +255 K) in 8 of decomposition, or 126 K (24%; +37 K) with graphite, against 86 K. Temperatures outside 50 to 650 °C count as those ends, and without graphite 9 of the 15 precursors didn't decompose below 650 °C. Most of the processes that grew the metal burn the ligands of Ru, Rh or Ir, and none confirms the model's growth from a chloride, or of a silicide or an aluminide. The model also missed our pass mark on published processes for Co, Cu, Ni, Pt, W and four nitrides, with no silicide or aluminide among them. They were listed beforehand, but the model was then changed after runs on closely related cycles, and a few weren't calculated. In rev-vdW-DF2 it grew the metal in 13 of 15 that did (7 if every adsorbate crowds every other, and 4 in RPBE), though two of those were only a Cu precursor's own decomposition. The count stayed at 13 until more of nitrogen's steps were added, which made it 14, but that came after these results had been seen, so the gain is no test. It grew the metal in just 2 of 12 more that had been set aside as poorer tests. It grew a conducting nitride in 2 of 10 that did, and only from 450 °C. Of 28 that gave an oxide, another nitride or nothing, it wrongly grew the conductor in 11 (4 with that crowding), and nothing in 14. With O₂ or O₃ as the only co-reactant, all 12 processes of Co, Cu, Ni and W really gave oxides, but it gave the metal in 7. It was off by a mean 122 K (23% of the absolute temperature; +89 K with its sign) in 11 lowest reported temperatures of growth, most of all on the nitrides, against 79 K for guessing their median. In 11 temperatures of decomposition, many only bounds and none on Cu or Ni, it was off by 264 K (51%; +264 K), or 135 K (26%; +84 K) with graphite, against 66 K. Those figures count as 650 °C the 2 that didn't grow below that, and the 7 that didn't decompose (1 with graphite)."], "members": [{"member": "Al₃Ti(110)", "note": "With shared crowding, 448 K. Any metal from the precursor by itself grows at this compound face's rates, though it would soon cover the face, so such growth may be false. The precursor's carbon has no sink in the model's main runs, so any that stays shuts the face, and limits the growth by assumption. A lack of deposition by the precursor alone, or a window's upper end, is therefore no sign that it's stable. In the other limit, if its carbon can also become graphite with no barrier, which may be too easy, the precursor alone first goes on depositing at 125 °C in rev-vdW-DF2. Only bare C atoms and chains become graphite, so any other fragments can jam the face, and delay that by over 100 K. TiCl3 leaves as fast as its vapour pressure in the model allows at 200 to 225 °C in r²SCAN+rVV10; 225 °C in optB88-vdW. That rate is an upper bound, and the pressure can be several powers of ten off, so any etching, onset or end of growth there is unsure. Near or below the simulated amounts of C*, DFT's layers rebuild the face or react, so their saturation is unsure, and a real face may go on reacting.", "r²SCAN+rVV10": 498.0, "optB88-vdW": 548.0}, {"member": "γ-TiAl(110)", "note": "No temperature can be given in rev-vdW-DF2 and optB88-vdW. With shared crowding, 523 K. Any metal from the precursor by itself grows at this compound face's rates, though it would soon cover the face, so such growth may be false. The precursor's carbon has no sink in the model's main runs, so any that stays shuts the face, and limits the growth by assumption. A lack of deposition by the precursor alone, or a window's upper end, is therefore no sign that it's stable. In the other limit, if its carbon can also become graphite with no barrier, which may be too easy, the precursor alone first goes on depositing at 175 °C in rev-vdW-DF2. Only bare C atoms and chains become graphite, so any other fragments can jam the face, and delay that by over 100 K. TiCl3 leaves as fast as its vapour pressure in the model allows at 200 °C in r²SCAN+rVV10. That rate is an upper bound, and the pressure can be several powers of ten off, so any etching, onset or end of growth there is unsure. Near or below the simulated amounts of C*, DFT's layers rebuild the face or react, so their saturation is unsure, and a real face may go on reacting."}]}, {"quantity": "the lowest temperature at which one dose of the precursor by itself leaves a C atom a nm² in broken ligands, in K", "methods_and_checks": ["Our own mean-field simulations of thermal ALD on one face of the film, every 25 °C from 50 to 650 °C, with rate constants from plane-wave DFT: rev-vdW-DF2's structures and vibrations, and each functional's single points. Doses are 10 Pa of the precursor for 2 s and 100 Pa of each co-reactant for 10 s. optB88-vdW is close kin to rev-vdW-DF2, and RPBE has no dispersion, which can give a molecule a false barrier to landing. The model has only the film's own surface and buries free carbon only where a quantity says so, so it can miss the decomposition that ends a real window. It assumes that by-products never return, so that an uphill cycle can run, that a dose of Si or B limits itself, and that just one layer of a compound film can react in a cycle, and mixes freely. It also assumes that H and a co-reactant's own species don't crowd the precursor's, though in DFT's layers they do. Many windows rest on that, so a note gives rev-vdW-DF2's value with shared crowding where it differs. Each cycle has its own list of steps, whose choice can change a carbon-bearing precursor's growth hundreds of times, and decide whether there is any. A full layer can jam, since a step's products need their whole size in it, which can give a false lack of growth. Growth can be very sensitive to those sizes: making one residue 7% smaller cut one cycle's a hundredfold, and giving fragments that differ only in H their own sizes, in place of one, moved some onsets by over 200 K, in several functionals alike. Growth counts as the film's where it's near its composition, the precursor doesn't go on depositing with its residues, and no one foreign solid stays favoured, with over one atom a nm² of its foreign elements on the face, through all the doses (in unlimited growth, the precursor's) of the last cycle, or of most of the last ones where they swing. One usually is after some dose, so a real film may be impure. Growth doesn't count as self-limited where a longer dose of the precursor, or of a co-reactant with Al or Zn, was found to raise the deposit steeply, to several layers. All four functionals put every checked deposition from a halide, a carbonyl or RuO4 too far uphill, by about half of its enthalpy's mean size, so a lack of growth, or etching, may be false even where they agree. This model missed our pass mark against published processes (70% of each outcome right, and temperatures within 50 K, better than guessing their median and 75% in order). So did an earlier version, whose cases guided its changes. It ran at its own doses, on flat faces, and is fitted to no case, but wasn't built blind to any. Growth counted, self-limited or not, at any temperature that the paper tried, unless one foreign solid stayed favoured. The figures are rev-vdW-DF2's. Its new cases are too few for a pass. Of 6 processes that grew the metal, it grew it in 3, but all of those are just old cases with one more dose. In 6 that grew an oxide or a nitride, it grew no metal, but nothing else either. For 7 precursors, its temperatures of decomposition were a mean 219 K from the published ones (42% of the absolute temperature; +162 K with its sign), or 120 K (23%; +40 K) if their carbon can become graphite, against 85 K for guessing their median. Many of the published ones are only upper bounds, and one is disputed. On the old cases, which are no test of the changes, it grew the metal in 19 of the 24 that did (RPBE in 4, and rev-vdW-DF2 in 2 if every adsorbate crowds every other), and wrongly in 3 of the 11 that didn't. It was off by 78 K (16%; +58 K) in 18 lowest reported temperatures of growth, against 47 K for guessing, and by 267 K (50%; +255 K) in 8 of decomposition, or 126 K (24%; +37 K) with graphite, against 86 K. Temperatures outside 50 to 650 °C count as those ends, and without graphite 9 of the 15 precursors didn't decompose below 650 °C. Most of the processes that grew the metal burn the ligands of Ru, Rh or Ir, and none confirms the model's growth from a chloride, or of a silicide or an aluminide. The model also missed our pass mark on published processes for Co, Cu, Ni, Pt, W and four nitrides, with no silicide or aluminide among them. They were listed beforehand, but the model was then changed after runs on closely related cycles, and a few weren't calculated. In rev-vdW-DF2 it grew the metal in 13 of 15 that did (7 if every adsorbate crowds every other, and 4 in RPBE), though two of those were only a Cu precursor's own decomposition. The count stayed at 13 until more of nitrogen's steps were added, which made it 14, but that came after these results had been seen, so the gain is no test. It grew the metal in just 2 of 12 more that had been set aside as poorer tests. It grew a conducting nitride in 2 of 10 that did, and only from 450 °C. Of 28 that gave an oxide, another nitride or nothing, it wrongly grew the conductor in 11 (4 with that crowding), and nothing in 14. With O₂ or O₃ as the only co-reactant, all 12 processes of Co, Cu, Ni and W really gave oxides, but it gave the metal in 7. It was off by a mean 122 K (23% of the absolute temperature; +89 K with its sign) in 11 lowest reported temperatures of growth, most of all on the nitrides, against 79 K for guessing their median. In 11 temperatures of decomposition, many only bounds and none on Cu or Ni, it was off by 264 K (51%; +264 K), or 135 K (26%; +84 K) with graphite, against 66 K. Those figures count as 650 °C the 2 that didn't grow below that, and the 7 that didn't decompose (1 with graphite)."], "members": [{"member": "Al₃Ti(110)", "note": "None up to 923 K in RPBE. Any metal from the precursor by itself grows at this compound face's rates, though it would soon cover the face, so such growth may be false. The precursor's carbon has no sink in the model's main runs, so any that stays shuts the face, and limits the growth by assumption. A lack of deposition by the precursor alone, or a window's upper end, is therefore no sign that it's stable. In the other limit, if its carbon can also become graphite with no barrier, which may be too easy, the precursor alone first goes on depositing at 125 °C in rev-vdW-DF2. Only bare C atoms and chains become graphite, so any other fragments can jam the face, and delay that by over 100 K. TiCl3 leaves as fast as its vapour pressure in the model allows at 200 to 225 °C in r²SCAN+rVV10; 225 °C in optB88-vdW. That rate is an upper bound, and the pressure can be several powers of ten off, so any etching, onset or end of growth there is unsure. Near or below the simulated amounts of C*, DFT's layers rebuild the face or react, so their saturation is unsure, and a real face may go on reacting."}, {"member": "γ-TiAl(110)", "note": "Any metal from the precursor by itself grows at this compound face's rates, though it would soon cover the face, so such growth may be false. The precursor's carbon has no sink in the model's main runs, so any that stays shuts the face, and limits the growth by assumption. A lack of deposition by the precursor alone, or a window's upper end, is therefore no sign that it's stable. In the other limit, if its carbon can also become graphite with no barrier, which may be too easy, the precursor alone first goes on depositing at 175 °C in rev-vdW-DF2. Only bare C atoms and chains become graphite, so any other fragments can jam the face, and delay that by over 100 K. TiCl3 leaves as fast as its vapour pressure in the model allows at 200 °C in r²SCAN+rVV10. That rate is an upper bound, and the pressure can be several powers of ten off, so any etching, onset or end of growth there is unsure. Near or below the simulated amounts of C*, DFT's layers rebuild the face or react, so their saturation is unsure, and a real face may go on reacting."}]}, {"quantity": "the lowest temperature at which the precursor by itself goes on depositing if its carbon can also become graphite with no barrier, in K", "methods_and_checks": ["Our own mean-field simulations of thermal ALD on one face of the film, every 25 °C from 50 to 650 °C, with rate constants from plane-wave DFT: rev-vdW-DF2's structures and vibrations, and each functional's single points. Doses are 10 Pa of the precursor for 2 s and 100 Pa of each co-reactant for 10 s. optB88-vdW is close kin to rev-vdW-DF2, and RPBE has no dispersion, which can give a molecule a false barrier to landing. The model has only the film's own surface and buries free carbon only where a quantity says so, so it can miss the decomposition that ends a real window. It assumes that by-products never return, so that an uphill cycle can run, that a dose of Si or B limits itself, and that just one layer of a compound film can react in a cycle, and mixes freely. It also assumes that H and a co-reactant's own species don't crowd the precursor's, though in DFT's layers they do. Many windows rest on that, so a note gives rev-vdW-DF2's value with shared crowding where it differs. Each cycle has its own list of steps, whose choice can change a carbon-bearing precursor's growth hundreds of times, and decide whether there is any. A full layer can jam, since a step's products need their whole size in it, which can give a false lack of growth. Growth can be very sensitive to those sizes: making one residue 7% smaller cut one cycle's a hundredfold, and giving fragments that differ only in H their own sizes, in place of one, moved some onsets by over 200 K, in several functionals alike. Growth counts as the film's where it's near its composition, the precursor doesn't go on depositing with its residues, and no one foreign solid stays favoured, with over one atom a nm² of its foreign elements on the face, through all the doses (in unlimited growth, the precursor's) of the last cycle, or of most of the last ones where they swing. One usually is after some dose, so a real film may be impure. Growth doesn't count as self-limited where a longer dose of the precursor, or of a co-reactant with Al or Zn, was found to raise the deposit steeply, to several layers. All four functionals put every checked deposition from a halide, a carbonyl or RuO4 too far uphill, by about half of its enthalpy's mean size, so a lack of growth, or etching, may be false even where they agree. This model missed our pass mark against published processes (70% of each outcome right, and temperatures within 50 K, better than guessing their median and 75% in order). So did an earlier version, whose cases guided its changes. It ran at its own doses, on flat faces, and is fitted to no case, but wasn't built blind to any. Growth counted, self-limited or not, at any temperature that the paper tried, unless one foreign solid stayed favoured. The figures are rev-vdW-DF2's. Its new cases are too few for a pass. Of 6 processes that grew the metal, it grew it in 3, but all of those are just old cases with one more dose. In 6 that grew an oxide or a nitride, it grew no metal, but nothing else either. For 7 precursors, its temperatures of decomposition were a mean 219 K from the published ones (42% of the absolute temperature; +162 K with its sign), or 120 K (23%; +40 K) if their carbon can become graphite, against 85 K for guessing their median. Many of the published ones are only upper bounds, and one is disputed. On the old cases, which are no test of the changes, it grew the metal in 19 of the 24 that did (RPBE in 4, and rev-vdW-DF2 in 2 if every adsorbate crowds every other), and wrongly in 3 of the 11 that didn't. It was off by 78 K (16%; +58 K) in 18 lowest reported temperatures of growth, against 47 K for guessing, and by 267 K (50%; +255 K) in 8 of decomposition, or 126 K (24%; +37 K) with graphite, against 86 K. Temperatures outside 50 to 650 °C count as those ends, and without graphite 9 of the 15 precursors didn't decompose below 650 °C. Most of the processes that grew the metal burn the ligands of Ru, Rh or Ir, and none confirms the model's growth from a chloride, or of a silicide or an aluminide. The model also missed our pass mark on published processes for Co, Cu, Ni, Pt, W and four nitrides, with no silicide or aluminide among them. They were listed beforehand, but the model was then changed after runs on closely related cycles, and a few weren't calculated. In rev-vdW-DF2 it grew the metal in 13 of 15 that did (7 if every adsorbate crowds every other, and 4 in RPBE), though two of those were only a Cu precursor's own decomposition. The count stayed at 13 until more of nitrogen's steps were added, which made it 14, but that came after these results had been seen, so the gain is no test. It grew the metal in just 2 of 12 more that had been set aside as poorer tests. It grew a conducting nitride in 2 of 10 that did, and only from 450 °C. Of 28 that gave an oxide, another nitride or nothing, it wrongly grew the conductor in 11 (4 with that crowding), and nothing in 14. With O₂ or O₃ as the only co-reactant, all 12 processes of Co, Cu, Ni and W really gave oxides, but it gave the metal in 7. It was off by a mean 122 K (23% of the absolute temperature; +89 K with its sign) in 11 lowest reported temperatures of growth, most of all on the nitrides, against 79 K for guessing their median. In 11 temperatures of decomposition, many only bounds and none on Cu or Ni, it was off by 264 K (51%; +264 K), or 135 K (26%; +84 K) with graphite, against 66 K. Those figures count as 650 °C the 2 that didn't grow below that, and the 7 that didn't decompose (1 with graphite)."], "members": [{"member": "Al₃Ti(110)", "note": "Any metal from the precursor by itself grows at this compound face's rates, though it would soon cover the face, so such growth may be false. The precursor's carbon has no sink in the model's main runs, so any that stays shuts the face, and limits the growth by assumption. A lack of deposition by the precursor alone, or a window's upper end, is therefore no sign that it's stable. In the other limit, if its carbon can also become graphite with no barrier, which may be too easy, the precursor alone first goes on depositing at 125 °C in rev-vdW-DF2. Only bare C atoms and chains become graphite, so any other fragments can jam the face, and delay that by over 100 K. TiCl3 leaves as fast as its vapour pressure in the model allows at 200 to 225 °C in r²SCAN+rVV10; 225 °C in optB88-vdW. That rate is an upper bound, and the pressure can be several powers of ten off, so any etching, onset or end of growth there is unsure. Near or below the simulated amounts of C*, DFT's layers rebuild the face or react, so their saturation is unsure, and a real face may go on reacting."}, {"member": "γ-TiAl(110)", "note": "With shared crowding, 498 K. Any metal from the precursor by itself grows at this compound face's rates, though it would soon cover the face, so such growth may be false. The precursor's carbon has no sink in the model's main runs, so any that stays shuts the face, and limits the growth by assumption. A lack of deposition by the precursor alone, or a window's upper end, is therefore no sign that it's stable. In the other limit, if its carbon can also become graphite with no barrier, which may be too easy, the precursor alone first goes on depositing at 175 °C in rev-vdW-DF2. Only bare C atoms and chains become graphite, so any other fragments can jam the face, and delay that by over 100 K. TiCl3 leaves as fast as its vapour pressure in the model allows at 200 °C in r²SCAN+rVV10. That rate is an upper bound, and the pressure can be several powers of ten off, so any etching, onset or end of growth there is unsure. Near or below the simulated amounts of C*, DFT's layers rebuild the face or react, so their saturation is unsure, and a real face may go on reacting.", "rev-vdW-DF2": 448.0, "optB88-vdW": 448.0}]}, {"quantity": "the width of the film's window of self-limited growth up to 400 °C, in K (25 for each temperature in it)", "methods_and_checks": ["Our own mean-field simulations of thermal ALD on one face of the film, every 25 °C from 50 to 650 °C, with rate constants from plane-wave DFT: rev-vdW-DF2's structures and vibrations, and each functional's single points. Doses are 10 Pa of the precursor for 2 s and 100 Pa of each co-reactant for 10 s. optB88-vdW is close kin to rev-vdW-DF2, and RPBE has no dispersion, which can give a molecule a false barrier to landing. The model has only the film's own surface and buries free carbon only where a quantity says so, so it can miss the decomposition that ends a real window. It assumes that by-products never return, so that an uphill cycle can run, that a dose of Si or B limits itself, and that just one layer of a compound film can react in a cycle, and mixes freely. It also assumes that H and a co-reactant's own species don't crowd the precursor's, though in DFT's layers they do. Many windows rest on that, so a note gives rev-vdW-DF2's value with shared crowding where it differs. Each cycle has its own list of steps, whose choice can change a carbon-bearing precursor's growth hundreds of times, and decide whether there is any. A full layer can jam, since a step's products need their whole size in it, which can give a false lack of growth. Growth can be very sensitive to those sizes: making one residue 7% smaller cut one cycle's a hundredfold, and giving fragments that differ only in H their own sizes, in place of one, moved some onsets by over 200 K, in several functionals alike. Growth counts as the film's where it's near its composition, the precursor doesn't go on depositing with its residues, and no one foreign solid stays favoured, with over one atom a nm² of its foreign elements on the face, through all the doses (in unlimited growth, the precursor's) of the last cycle, or of most of the last ones where they swing. One usually is after some dose, so a real film may be impure. Growth doesn't count as self-limited where a longer dose of the precursor, or of a co-reactant with Al or Zn, was found to raise the deposit steeply, to several layers. All four functionals put every checked deposition from a halide, a carbonyl or RuO4 too far uphill, by about half of its enthalpy's mean size, so a lack of growth, or etching, may be false even where they agree. This model missed our pass mark against published processes (70% of each outcome right, and temperatures within 50 K, better than guessing their median and 75% in order). So did an earlier version, whose cases guided its changes. It ran at its own doses, on flat faces, and is fitted to no case, but wasn't built blind to any. Growth counted, self-limited or not, at any temperature that the paper tried, unless one foreign solid stayed favoured. The figures are rev-vdW-DF2's. Its new cases are too few for a pass. Of 6 processes that grew the metal, it grew it in 3, but all of those are just old cases with one more dose. In 6 that grew an oxide or a nitride, it grew no metal, but nothing else either. For 7 precursors, its temperatures of decomposition were a mean 219 K from the published ones (42% of the absolute temperature; +162 K with its sign), or 120 K (23%; +40 K) if their carbon can become graphite, against 85 K for guessing their median. Many of the published ones are only upper bounds, and one is disputed. On the old cases, which are no test of the changes, it grew the metal in 19 of the 24 that did (RPBE in 4, and rev-vdW-DF2 in 2 if every adsorbate crowds every other), and wrongly in 3 of the 11 that didn't. It was off by 78 K (16%; +58 K) in 18 lowest reported temperatures of growth, against 47 K for guessing, and by 267 K (50%; +255 K) in 8 of decomposition, or 126 K (24%; +37 K) with graphite, against 86 K. Temperatures outside 50 to 650 °C count as those ends, and without graphite 9 of the 15 precursors didn't decompose below 650 °C. Most of the processes that grew the metal burn the ligands of Ru, Rh or Ir, and none confirms the model's growth from a chloride, or of a silicide or an aluminide. The model also missed our pass mark on published processes for Co, Cu, Ni, Pt, W and four nitrides, with no silicide or aluminide among them. They were listed beforehand, but the model was then changed after runs on closely related cycles, and a few weren't calculated. In rev-vdW-DF2 it grew the metal in 13 of 15 that did (7 if every adsorbate crowds every other, and 4 in RPBE), though two of those were only a Cu precursor's own decomposition. The count stayed at 13 until more of nitrogen's steps were added, which made it 14, but that came after these results had been seen, so the gain is no test. It grew the metal in just 2 of 12 more that had been set aside as poorer tests. It grew a conducting nitride in 2 of 10 that did, and only from 450 °C. Of 28 that gave an oxide, another nitride or nothing, it wrongly grew the conductor in 11 (4 with that crowding), and nothing in 14. With O₂ or O₃ as the only co-reactant, all 12 processes of Co, Cu, Ni and W really gave oxides, but it gave the metal in 7. It was off by a mean 122 K (23% of the absolute temperature; +89 K with its sign) in 11 lowest reported temperatures of growth, most of all on the nitrides, against 79 K for guessing their median. In 11 temperatures of decomposition, many only bounds and none on Cu or Ni, it was off by 264 K (51%; +264 K), or 135 K (26%; +84 K) with graphite, against 66 K. Those figures count as 650 °C the 2 that didn't grow below that, and the 7 that didn't decompose (1 with graphite)."], "members": [{"member": "Al₃Ti(110)", "note": "Any metal from the precursor by itself grows at this compound face's rates, though it would soon cover the face, so such growth may be false. The precursor's carbon has no sink in the model's main runs, so any that stays shuts the face, and limits the growth by assumption. A lack of deposition by the precursor alone, or a window's upper end, is therefore no sign that it's stable. In the other limit, if its carbon can also become graphite with no barrier, which may be too easy, the precursor alone first goes on depositing at 125 °C in rev-vdW-DF2. Only bare C atoms and chains become graphite, so any other fragments can jam the face, and delay that by over 100 K. No calculated solid limits how fast AlHCl2 can leave, so that volatility is assumed. TiCl3 leaves as fast as its vapour pressure in the model allows at 200 to 225 °C in r²SCAN+rVV10; 225 °C in optB88-vdW. That rate is an upper bound, and the pressure can be several powers of ten off, so any etching, onset or end of growth there is unsure. Up to 400 °C the film is etched as TiCl4 in only some functionals (325 to 400 °C in optB88-vdW; 325 to 400 °C in RPBE), so that may be their error. Near or below the simulated amounts of C*, DFT's layers rebuild the face or react, so their saturation is unsure, and a real face may go on reacting.", "rev-vdW-DF2": 0.0, "r²SCAN+rVV10": 0.0, "optB88-vdW": 0.0, "RPBE": 0.0}, {"member": "γ-TiAl(110)", "note": "Any metal from the precursor by itself grows at this compound face's rates, though it would soon cover the face, so such growth may be false. The precursor's carbon has no sink in the model's main runs, so any that stays shuts the face, and limits the growth by assumption. A lack of deposition by the precursor alone, or a window's upper end, is therefore no sign that it's stable. In the other limit, if its carbon can also become graphite with no barrier, which may be too easy, the precursor alone first goes on depositing at 175 °C in rev-vdW-DF2. Only bare C atoms and chains become graphite, so any other fragments can jam the face, and delay that by over 100 K. TiCl3 leaves as fast as its vapour pressure in the model allows at 200 °C in r²SCAN+rVV10. That rate is an upper bound, and the pressure can be several powers of ten off, so any etching, onset or end of growth there is unsure. At 200 °C in optB88-vdW the cycles don't settle, but swing, and their mean is given. Such swings need the model's uniform layer, and may not be real. Up to 400 °C the film is etched as TiCl4 in only some functionals (275 °C in rev-vdW-DF2; 250 to 300 °C in optB88-vdW; 200 to 400 °C in RPBE), so that may be their error. Up to 400 °C the film is etched as TiCl3 in only some functionals (350 to 400 °C in rev-vdW-DF2; 350 to 400 °C in optB88-vdW), so that may be their error. Near or below the simulated amounts of C*, DFT's layers rebuild the face or react, so their saturation is unsure, and a real face may go on reacting.", "rev-vdW-DF2": 0.0, "r²SCAN+rVV10": 0.0, "optB88-vdW": 0.0, "RPBE": 0.0}], "agreement": {"margin": 25.0, "all methods but RPBE": {"on_each_member's_sign": {"agree": 0, "disagree": 0, "too_close_to_tell": 2}, "on_each_pair's_order": {"agree": 0, "disagree": 0, "too_close_to_tell": 1}}, "all methods": {"on_each_member's_sign": {"agree": 0, "disagree": 0, "too_close_to_tell": 2}, "on_each_pair's_order": {"agree": 0, "disagree": 0, "too_close_to_tell": 1}}, "r²SCAN+rVV10 against rev-vdW-DF2": {"on_each_member's_sign": {"agree": 0, "disagree": 0, "too_close_to_tell": 2}, "on_each_pair's_order": {"agree": 0, "disagree": 0, "too_close_to_tell": 1}, "mean_difference": 0.0, "mean_absolute_difference_as_percent_of_the_mean_size": null, "mean_absolute_difference_in_changes_between_members_as_percent_of_their_mean_size": null}, "optB88-vdW against rev-vdW-DF2": {"on_each_member's_sign": {"agree": 0, "disagree": 0, "too_close_to_tell": 2}, "on_each_pair's_order": {"agree": 0, "disagree": 0, "too_close_to_tell": 1}, "mean_difference": 0.0, "mean_absolute_difference_as_percent_of_the_mean_size": null, "mean_absolute_difference_in_changes_between_members_as_percent_of_their_mean_size": null}, "RPBE against rev-vdW-DF2": {"on_each_member's_sign": {"agree": 0, "disagree": 0, "too_close_to_tell": 2}, "on_each_pair's_order": {"agree": 0, "disagree": 0, "too_close_to_tell": 1}, "mean_difference": 0.0, "mean_absolute_difference_as_percent_of_the_mean_size": null, "mean_absolute_difference_in_changes_between_members_as_percent_of_their_mean_size": null}}}]}